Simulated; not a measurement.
{"material": "Fm-3m Al(110) on F-43m GaN(110)", "family": "metals on semiconductors and insulators", "design": {"substrate": "GaN F-43m", "film": "Al", "fit": 1}, "method": "One abrupt interface between two stoichiometric slabs in vacuum, at 0 K, with the film strained to the substrate. Indices are on the axes of each space group's standard setting. Each crystal was relaxed beforehand in r²SCAN+rVV10 in VASP. The learned potential PET-MAD ranked its faces and endings, and with D3 chose the arrangement, and but for magnetic metals and some other magnets set the film's thinning and inner displacements and each slab's far face, which DFT holds as they are. r²SCAN+rVV10 in our DFT code (PAW, 480 eV, dipole correction) relaxed up to 6 Å on each side of the interface, and the same atoms of each slab alone, for up to three pairs of endings. The values are those of the pair with the highest work of separation less the cost of its two cuts, which is the potential's less what the bare slabs gain in DFT. Band edges are those of the unstrained bulk crystals in HSE06, plus any spin–orbit shift from r²SCAN in VASP, lined up by the atoms' potentials in each slab's middle, and followed to the interface along any field there.", "check_against_measurements": {"summary": "The barriers were compared with published measurements on 249 pairs, whatever face was measured and with a pair's two barriers related by its measured gap, and were 0.45 eV off for electrons and 0.53 for holes (root mean square), with the largest misses on wide gaps. Their differences between two substrates under one metal beat predicting none, though for electrons only narrowly without the gaps of over 5 eV, but those between two metals on one substrate didn't: they were 0.44 eV off against 0.38, though 70% of those measured at 0.2 eV or more had the right sign. The works were compared with those of 62 pairs, mostly from liquid drops on ceramics or glass and then raised by 28% (the median by which the solid metals' calculated surface energies exceed their liquids' measured surface tensions), and were 0.76 J/m² too high on average, most of all on nitrides, SiC and diamond, and their differences were worse than predicting none (1.04 against 0.54 J/m²). The dipole is unchecked. Where two metals' barriers were calculated to differ by 0.65 eV or more, the measured difference was typically a third of that, so a ranking of metals is the calculation's, and may not hold in real contacts. The 25 electron barriers that were calculated at 0.6 eV or less, with 1.5 eV or more for holes, were 0.5 eV too low on average. About a fifth of the library was added after this comparison: most of its magnets, ordered alloys and semimetals, every crystal of over 24 atoms, and those with Pr, Nd or a noble gas. Eleven electron barriers with those metals, seven of them Cr's, were then 0.77 eV off, or 0.43 without Cr on BN, which was 2.2 eV too low. Three more were stopped unfinished.", "properties": {"electron barrier": {"bar": "missed, with an error in a change of substrate of 0.63 eV, against a bar of 0.40 and 1.31 for predicting no change", "least_change_taken_as_resolved": "0.65 eV"}, "hole barrier": {"bar": "missed, with an error in a change of substrate of 0.80 eV, against a bar of 0.40 and 1.71 for predicting no change", "least_change_taken_as_resolved": "0.8 eV"}}, "failed": {"a barrier's change between two metals on one substrate": "an error of 0.44 eV, against a bar of 0.40 and 0.38 for predicting no change", "work of separation": "an error in a change of 1.04 J/m², against a bar of 0.45 and 0.54 for predicting no change"}}, "known_limit": "Against measurements of liquid metals on crystals with a gap, this method's works of separation did worse than predicting no change. They are those of ideal, clean faces, and can be many times the measured ones, above all on diamond, SiC and nitrides. Our DFT code often warns that a k-mesh, which is shifted off Γ, lacks the crystal's symmetry. For 107 bulk crystals with that warning, the HSE06 gaps were within 0.1 eV of VASP's. Its effect on the slabs is untested.", "warnings": ["Nothing tests how far the two crystals would react in time, or whether this interface could be grown. Other faces, endings or oxygen contents can give very different values."], "caution": "Some of these results are doubtful; see the notes after them.", "substrate": {"formula": "GaN", "space_group": "F-43m", "lattice_lengths_A": [4.497, 4.497, 4.497], "face": "(110)", "cells_in_the_ending": 1, "outer_planes_before_relaxing": "GaN, GaN at 1.6 Å", "on_the_relaxed_bare_face": "each element's outermost atom lies at a depth of 0.0 Å for N and 0.2 Å for Ga", "hse06_gap_eV": 3.0, "r2scan_rvv10_gap_without_spin_orbit_coupling_eV": 2.14, "spin_orbit_coupling_included": true, "bare_ionisation_energy_eV": 6.66, "bare_electron_affinity_eV": 3.66}, "film": {"formula": "Al", "space_group": "Fm-3m", "lattice_lengths_A": [3.978, 3.978, 3.978], "face": "(110)", "cells_in_the_ending": 1, "outer_planes_before_relaxing": "Al, Al at 1.4 Å, Al at 2.8 Å", "note": "The lattice lengths are the unstrained crystal's, and the bare levels the strained film's.", "bare_work_function_eV": 4.02}, "fit": "4 cells of Al(110) on 3 of GaN(110), with [1-10] along [1-1-2], in 42.9 Å² and 108 atoms; the film is strained by −2.1% and −2.1% in the plane and +2.3% along its normal", "values": {"electron_barrier_eV": 0.7, "hole_barrier_eV": 2.3, "work_of_separation_J_per_m2": 2.18, "shortest_distance_across_A": 1.86, "interface_dipole_eV": -0.34}, "standard_errors": {}, "definitions": {"electron_barrier_eV": "The substrate's conduction edge less the Fermi level.", "hole_barrier_eV": "The Fermi level less the substrate's valence edge.", "work_of_separation_J_per_m2": "The energy to part the interface into two relaxed slabs, with the film still strained.", "shortest_distance_across_A": "The shortest distance between an atom of the substrate and one of the film.", "interface_dipole_eV": "How far joining raises the film's levels against the substrate's, from where a common vacuum level puts them."}, "search": ["the learned potential PET-MAD, with D3's dispersion, relaxed 32 placings, and has a work of separation of 2.32 J/m² for this one", "GaN ends, before relaxing and in one cell of its face, in GaN, GaN at 1.6 Å"], "other_endings": [], "bonding": "shortest distance across 1.86 Å (Al–N, the film's atom first); contacts within 1.17 times their covalent radii and 0.7 Å of both atoms' shortest: Al–N 7.0 per nm² at 1.86–1.90 Å, Al–Ga 4.7 per nm² at 2.56–2.71 Å", "structure": {"cell_A": [[3.18, 4.497, 0.0], [-6.359, 4.497, 0.0], [0.0, 0.0, 44.8]], "symbols": "Ga N Ga N Ga N Ga N Ga N Ga N Ga N Ga N Ga N Ga N Ga N Ga N Ga N Ga N Ga N Ga N Ga N Ga N Ga N Ga N Ga N Ga N Ga N Ga N Ga N Ga N Ga N Ga N Ga N Ga N Ga N Ga N Ga N Ga N Ga N Ga N Al Al Al Al Al Al Al Al Al Al Al Al Al Al Al Al Al Al Al Al Al Al Al Al Al Al Al Al Al Al Al Al Al Al Al Al", "substrate_atoms": 72, "positions_from_the_learned_potential_A": [[-1.59, 6.96, 7.1], [-3.18, 3.36, 6.88], [-3.18, 4.51, 8.43], [-1.59, 5.61, 8.47], [-1.59, 6.75, 10.09], [-3.18, 7.88, 10.06], [-3.18, 4.5, 11.65], [-1.59, 5.62, 11.65], [-1.59, 6.74, 13.24], [-3.18, 7.87, 13.24], [-0.0, 4.5, 14.83], [-1.59, 5.62, 14.83], [-1.59, 6.74, 16.42], [-3.18, 3.37, 16.42], [-3.18, 4.5, 18.01], [-1.59, 5.62, 18.01], [-1.59, 6.75, 19.58], [-3.18, 7.87, 19.6], [-3.18, 4.51, 21.16], [-1.59, 5.61, 21.16], [-1.6, 6.75, 22.71], [-3.19, 7.87, 22.76], [-3.16, 4.42, 24.37], [-1.61, 5.62, 24.28], [1.59, 2.47, 7.1], [-3.18, 7.86, 6.88], [0.0, 0.02, 8.43], [-4.77, 5.61, 8.47], [1.59, 2.26, 10.09], [0.0, 3.38, 10.06], [0.0, 0.0, 11.65], [-4.77, 5.62, 11.65], [1.59, 2.25, 13.24], [0.0, 3.37, 13.24], [-3.18, 4.5, 14.83], [-4.77, 5.62, 14.83], [1.59, 2.25, 16.42], [-3.18, 7.87, 16.42], [0.0, 0.0, 18.01], [-4.77, 5.62, 18.01], [1.59, 2.25, 19.6], [-0.0, 3.37, 19.61], [-0.0, 0.01, 21.17], [-4.77, 5.63, 21.21], [-4.76, 6.74, 22.82], [0.0, 3.36, 22.8], [-3.19, 8.98, 24.34], [-4.75, 5.6, 24.42], [-1.59, 2.47, 7.1], [0.0, 3.36, 6.88], [0.0, 4.51, 8.43], [1.59, 5.61, 8.47], [-1.59, 2.26, 10.09], [-3.18, 3.38, 10.06], [-0.0, 4.5, 11.65], [-1.59, 1.12, 11.65], [-1.59, 2.25, 13.24], [-3.18, 3.37, 13.24], [3.18, 4.5, 14.83], [1.59, 5.62, 14.83], [-1.59, 2.25, 16.42], [-0.0, 3.37, 16.42], [-0.0, 4.5, 18.01], [-1.59, 1.12, 18.01], [-1.59, 2.25, 19.58], [-3.18, 3.37, 19.59], [0.0, 4.49, 21.18], [1.59, 5.61, 21.17], [-1.6, 2.25, 22.72], [-3.19, 3.37, 22.73], [-0.03, 4.46, 24.41], [1.58, 5.63, 24.32], [-3.12, 8.26, 37.92], [-3.91, 3.76, 36.55], [0.06, 6.01, 35.07], [-3.91, 3.77, 33.67], [-3.12, 8.26, 32.21], [-3.9, 3.76, 30.75], [-3.12, 8.24, 29.43], [-3.95, 3.79, 27.91], [-3.39, 8.16, 26.79], [0.06, 6.01, 37.92], [-0.73, 1.51, 36.55], [-3.12, 8.26, 35.07], [-0.73, 1.52, 33.67], [0.06, 6.01, 32.21], [-0.77, 1.53, 30.78], [0.05, 5.98, 29.23], [-0.71, 1.47, 27.99], [-1.36, 6.72, 25.74], [-4.71, 6.01, 37.92], [-2.32, 6.01, 36.55], [-1.53, 3.76, 35.07], [-2.32, 6.01, 33.67], [-4.71, 6.01, 32.21], [-2.29, 5.98, 30.79], [-4.75, 6.06, 29.39], [-2.43, 5.94, 27.99], [-4.84, 6.0, 26.27], [-1.53, 3.76, 37.92], [0.86, 3.76, 36.55], [-4.71, 6.01, 35.07], [0.86, 3.77, 33.67], [-1.53, 3.77, 32.21], [0.84, 3.79, 30.77], [-1.49, 3.74, 29.26], [0.21, 3.95, 27.08], [-1.77, 2.34, 25.77]], "relaxed_positions_A": [[-1.59, 6.96, 7.1], [-3.18, 3.36, 6.88], [-3.18, 4.51, 8.43], [-1.59, 5.61, 8.47], [-1.59, 6.75, 10.09], [-3.18, 7.88, 10.06], [-3.18, 4.5, 11.65], [-1.59, 5.62, 11.65], [-1.59, 6.74, 13.24], [-3.18, 7.87, 13.24], [0.0, 4.5, 14.83], [-1.59, 5.62, 14.83], [-1.59, 6.74, 16.42], [-3.18, 3.37, 16.42], [-3.18, 4.5, 18.01], [-1.59, 5.62, 18.01], [-1.58, 6.75, 19.59], [-3.17, 7.87, 19.6], [-3.18, 4.51, 21.17], [-1.58, 5.61, 21.16], [-1.58, 6.75, 22.72], [-3.17, 7.87, 22.77], [-3.13, 4.41, 24.39], [-1.59, 5.63, 24.3], [1.59, 2.47, 7.1], [-3.18, 7.86, 6.88], [0.0, 0.02, 8.43], [-4.77, 5.61, 8.47], [1.59, 2.26, 10.09], [0.0, 3.38, 10.06], [0.0, 0.0, 11.65], [-4.77, 5.62, 11.65], [1.59, 2.25, 13.24], [0.0, 3.37, 13.24], [-3.18, 4.5, 14.83], [-4.77, 5.62, 14.83], [1.59, 2.25, 16.42], [-3.18, 7.87, 16.42], [0.0, 0.0, 18.01], [-4.77, 5.62, 18.01], [1.59, 2.25, 19.61], [0.0, 3.37, 19.6], [0.01, 0.0, 21.18], [-4.77, 5.63, 21.21], [-4.75, 6.73, 22.84], [0.02, 3.36, 22.8], [-3.18, 8.96, 24.37], [-4.73, 5.59, 24.44], [-1.59, 2.47, 7.1], [0.0, 3.36, 6.88], [0.0, 4.51, 8.43], [1.59, 5.61, 8.47], [-1.59, 2.26, 10.09], [-3.18, 3.38, 10.06], [0.0, 4.5, 11.65], [-1.59, 1.12, 11.65], [-1.59, 2.25, 13.24], [-3.18, 3.37, 13.24], [3.18, 4.5, 14.83], [1.59, 5.62, 14.83], [-1.59, 2.25, 16.42], [0.0, 3.37, 16.42], [0.0, 4.5, 18.01], [-1.59, 1.12, 18.01], [-1.59, 2.25, 19.58], [-3.18, 3.37, 19.59], [0.01, 4.49, 21.2], [1.6, 5.61, 21.16], [-1.58, 2.25, 22.72], [-3.17, 3.37, 22.72], [-0.01, 4.44, 24.43], [1.59, 5.63, 24.3], [-3.16, 8.24, 38.01], [-3.96, 3.75, 36.63], [0.02, 6.0, 35.16], [-3.95, 3.75, 33.75], [-3.16, 8.25, 32.29], [-3.94, 3.75, 30.8], [-3.18, 8.25, 29.46], [-4.03, 3.8, 27.96], [-3.38, 8.16, 26.79], [0.02, 6.0, 38.01], [-0.78, 1.5, 36.63], [-3.16, 8.25, 35.16], [-0.77, 1.51, 33.75], [0.02, 6.0, 32.29], [-0.8, 1.53, 30.83], [0.01, 5.97, 29.25], [-0.73, 1.47, 28.0], [-1.33, 6.72, 25.78], [-4.75, 6.0, 38.01], [-2.37, 6.0, 36.63], [-1.57, 3.75, 35.16], [-2.36, 6.0, 33.75], [-4.75, 6.0, 32.29], [-2.33, 5.97, 30.84], [-4.78, 6.07, 29.43], [-2.45, 5.95, 28.0], [-4.83, 5.98, 26.29], [-1.57, 3.75, 38.01], [0.81, 3.75, 36.63], [-4.75, 6.0, 35.16], [0.82, 3.75, 33.75], [-1.57, 3.75, 32.29], [0.79, 3.78, 30.84], [-1.54, 3.74, 29.26], [0.2, 3.95, 27.09], [-1.74, 2.32, 25.76]], "largest_force_eV_per_A": 0.066}, "notes_on_the_results": {"warnings": ["The joined cell has rearranged, moving an atom of Al in Al by 1.7 Å, and another search could end elsewhere."]}, "run_times": ["structure search with the learned potential PET-MAD and D3 (108 atoms): 215 s on 16 vCPUs (Intel Xeon).", "r²SCAN+rVV10 potentials and edges of a bulk crystal in our DFT code (2 atoms): 6 s on 16 vCPUs (AMD EPYC).", "HSE06 band edges of a bulk crystal in our DFT code (2 atoms): 4 s on 16 vCPUs (AMD EPYC).", "r²SCAN+rVV10 relaxation of a slab in our DFT code, 3 runs (36 to 108 atoms): 29 to 104 s each on 16 vCPUs (AMD EPYC).", "r²SCAN+rVV10 single point of a slab in our DFT code, 3 runs (36 to 108 atoms): 17 to 98 s each on 16 vCPUs (AMD EPYC)."]}